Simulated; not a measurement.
{"series": "Adsorption of the compounds MCl4 on aminated monoclinic HfO₂(001), with 3.8 bridging NH₂ and 3.8 bridging OH per nm², beyond DFT", "what_changes": "the central atom M", "about": "These values are gathered from the members' own records, and the series may have further members that aren't given here. A pair of members is compared in the methods that have both. The methods disagree on it if two put it in opposite orders, each by more than any stated margin, and it's otherwise too close to tell if one is within that margin. Signs are counted likewise. A percentage is null where the mean size is within the margin. Agreement between methods doesn't show that they're right.", "quantities": [{"quantity": "adsorption energy, in eV", "methods_and_checks": ["Plane-wave PAW DFT, with one adsorbate in a periodic slab's cell. A learned potential proposed the poses, r²SCAN+rVV10 relaxed the best, and the other functionals took its lowest structure, which they relaxed again on metals and left as it was elsewhere, so another form may be lower in them. Each value is for the lowest structure found in which the adsorbate stays whole, counted from the clean slab and the free adsorbate, and is negative for binding. A member that reacted in every start, or in effect in its lowest structure, is missing. Reactions weren't searched for and no barrier was calculated, so a member with no remark on a lower product may be only metastable too. Members can also differ in their cell, as each one's coverage shows, and unlike surfaces in their slab's thickness and in how fully they're ended. The methods beyond DFT are single points on r²SCAN+rVV10's structures. The RPA takes the whole slab and PBEsol's orbitals, and rSE adds renormalised single excitations. A CCSD(T)-corrected value is RPA+rSE's on the slab, or failing that r²SCAN+rVV10's, plus CCSD(T)'s difference from it on a capped cluster."], "members": [{"member": "SiCl4", "note": "0.9 per nm²; Si bonded to the surface's O at 1.66 Å, hydrogen-bonded; counted from a metastable form of the clean slab; in r²SCAN+rVV10 its class is unchecked against measurements; in RPA+rSE its class is unchecked against measurements", "RPA+rSE": -1.35, "RPA": -1.05, "r²SCAN+rVV10": -1.37, "rev-vdW-DF2": -1.05, "RPBE-D3": -0.86, "HSE06-D3": -1.6, "ωB97M-V": -1.5}, {"member": "TiCl4", "note": "0.9 per nm²; Ti bonded to the surface's O at 1.88 Å, hydrogen-bonded; counted from a metastable form of the clean slab; in r²SCAN+rVV10 its class is unchecked against measurements; in RPA+rSE its class is unchecked against measurements", "RPA+rSE": -2.05, "RPA": -1.64, "r²SCAN+rVV10": -1.92, "rev-vdW-DF2": -1.51, "RPBE-D3": -1.47, "HSE06-D3": -2.19, "ωB97M-V": -2.04}, {"member": "HfCl4", "note": "0.9 per nm²; Hf bonded to the surface's O at 2.05 Å, hydrogen-bonded; counted from a metastable form of the clean slab; in r²SCAN+rVV10 its class is unchecked against measurements; in RPA+rSE its class is unchecked against measurements", "RPA+rSE": -2.46, "RPA": -2.16, "r²SCAN+rVV10": -2.4, "rev-vdW-DF2": -1.94, "RPBE-D3": -1.81, "HSE06-D3": -2.65, "ωB97M-V": -2.6}], "agreement": {"margin": 0.05, "all methods": {"on_each_member's_sign": {"agree": 3, "disagree": 0}, "on_each_pair's_order": {"agree": 3, "disagree": 0}}, "RPA against RPA+rSE": {"on_each_member's_sign": {"agree": 3, "disagree": 0}, "on_each_pair's_order": {"agree": 3, "disagree": 0}, "mean_difference": 0.337, "mean_absolute_difference_as_percent_of_the_mean_size": 17.2, "mean_absolute_difference_in_changes_between_members_as_percent_of_their_mean_size": 9.9}, "r²SCAN+rVV10 against RPA+rSE": {"on_each_member's_sign": {"agree": 3, "disagree": 0}, "on_each_pair's_order": {"agree": 3, "disagree": 0}, "mean_difference": 0.0567, "mean_absolute_difference_as_percent_of_the_mean_size": 3.6, "mean_absolute_difference_in_changes_between_members_as_percent_of_their_mean_size": 13.5}, "rev-vdW-DF2 against RPA+rSE": {"on_each_member's_sign": {"agree": 3, "disagree": 0}, "on_each_pair's_order": {"agree": 3, "disagree": 0}, "mean_difference": 0.453, "mean_absolute_difference_as_percent_of_the_mean_size": 23.2, "mean_absolute_difference_in_changes_between_members_as_percent_of_their_mean_size": 21.6}, "RPBE-D3 against RPA+rSE": {"on_each_member's_sign": {"agree": 3, "disagree": 0}, "on_each_pair's_order": {"agree": 3, "disagree": 0}, "mean_difference": 0.573, "mean_absolute_difference_as_percent_of_the_mean_size": 29.4, "mean_absolute_difference_in_changes_between_members_as_percent_of_their_mean_size": 14.4}, "HSE06-D3 against RPA+rSE": {"on_each_member's_sign": {"agree": 3, "disagree": 0}, "on_each_pair's_order": {"agree": 3, "disagree": 0}, "mean_difference": -0.193, "mean_absolute_difference_as_percent_of_the_mean_size": 9.9, "mean_absolute_difference_in_changes_between_members_as_percent_of_their_mean_size": 9.9}, "ωB97M-V against RPA+rSE": {"on_each_member's_sign": {"agree": 3, "disagree": 0}, "on_each_pair's_order": {"agree": 3, "disagree": 0}, "mean_difference": -0.0933, "mean_absolute_difference_as_percent_of_the_mean_size": 5.1, "mean_absolute_difference_in_changes_between_members_as_percent_of_their_mean_size": 14.4}}}]}